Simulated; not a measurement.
{"formula": "Y4Rh3Zn", "space_group": "Pmmm", "property": "Bader charges", "method": {"name": "r²SCAN, with Bader's analysis of the density", "program": "our DFT code", "known_error": "In our tests on over 100 crystals, our DFT code's and VASP's mean charges of an element differed by 0.01 e in the median, and by about 0.3 e at most, in perchlorates, where our DFT code's match a calculation with all the electrons."}, "notes": ["Sites are numbered by element in the order of the structure's list, and are given only where an element's atoms differ by 0.05 e or more.", "A Bader charge is not an oxidation state: in a salt it's usually smaller, and in an alloy it also counts how the atoms share the space.", "Our own script averages the atoms' charges, and gives any maximum of the density on a bond between two like atoms of a non-metal or metalloid to those atoms.", "Electrons between the atoms, as in an electride, count as an atom's unless the density has a maximum there."], "values": {"mean_charges_e": {"Y": 1.58, "Rh": -1.74, "Zn": -1.1}, "charges_of_unlike_sites_e": {"Rh1": -1.69, "Rh2": -1.77}, "mean_basin_volumes_Å3": {"Y": 15.2, "Rh": 26.7, "Zn": 23.2}}, "structure": {"cell": {"a": 3.454, "b": 4.879, "c": 9.734}, "sites": [["Y", "1a", 0, 0, 0], ["Y", "1c", 0, 0, 0.5], ["Y", "2r", 0, 0.5, 0.2427], ["Rh", "1f", 0.5, 0.5, 0], ["Rh", "2s", 0.5, 0, 0.2486], ["Zn", "1h", 0.5, 0.5, 0.5]], "relaxed_in": "r²SCAN", "starting_structure": "a guess, made by putting other elements into another crystal's structure, and relaxing or resizing it with learned potentials"}, "ground_state": {"method": "r²SCAN", "program": "our DFT code", "energy_above_hull_meV_per_atom": 18, "magnetic_order": "none"}, "run_times": {"this_property": ["Our DFT code, r²SCAN single point with Bader charges (8 atoms, 560 k-points): 31 s on 4 vCPUs (AMD EPYC)."]}}